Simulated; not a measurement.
{"formula": "SnB2S4", "space_group": "P2_1/c", "property": "elastic stiffness", "method": {"name": "r²SCAN, from the stresses under strains of about 1% with the atoms relaxed, at 0 K", "program": "dft", "known_error": "In our tests of r²SCAN on semiconductors and insulators without moments, the bulk modulus was typically 6% from the measured one (167 crystals), and the shear modulus 4%, mostly too high (57)."}, "notes": ["The constants are the independent ones, in Voigt's notation, with x along a and y in the plane of a and b.", "The first three moduli are a polycrystal's, as Hill's means of Reuss's and Voigt's bounds, and they give the sound speeds and the Debye temperature. The hydrostatic bulk modulus is a single crystal's, in the limit of zero pressure. The minimum conductivity is Cahill's estimate of what vibrations alone would carry in the same solid fully disordered, at high temperature, and isn't the crystal's.", "An elastically stable crystal can still have unstable vibrations.", "The values leave out spin–orbit coupling.", "The remaining notes are on the crystal's structure and ground state.", "The gap in r²SCAN is typically 20 to 30% too narrow, by our tests."], "caution": "Some of these results are doubtful; see the notes after them.", "values": {"bulk_modulus_GPa": 38.2, "shear_modulus_GPa": 22.8, "young_modulus_GPa": 57.1, "poisson_ratio": 0.25, "elastically_stable": true, "elastic_constants_GPa": {"C11": 57.1, "C12": 22.3, "C13": 26.2, "C22": 88.2, "C23": 21.5, "C33": 96.3, "C44": 29.9, "C55": 20.7, "C66": 24.7, "C15": -7.9, "C25": -0.8, "C35": -26.5, "C46": -13.5}, "density_g_per_cm3": 3.39, "hydrostatic_bulk_modulus_GPa": 34.0, "bulk_modulus_bounds_GPa": [34.0, 42.4], "shear_modulus_bounds_GPa": [19.1, 26.5], "universal_anisotropy_index": 2.2, "bulk_over_shear_modulus": 1.67, "young_moduli_along_x_y_z_GPa": [46.5, 75.9, 55.1], "linear_compressibilities_along_x_y_z_per_TPa": [13.0, 5.58, 10.8], "longitudinal_sound_speed_km_per_s": 4.5, "transverse_sound_speed_km_per_s": 2.59, "mean_sound_speed_km_per_s": 2.88, "debye_temperature_K": 322, "minimum_lattice_thermal_conductivity_W_per_m_K": 0.76}, "structure": {"cell": {"a": 6.526, "b": 14.295, "c": 6.06, "beta": 111.56}, "sites": [["Sn", "4e", 0.2196, 0.1113, 0.2548], ["B", "4e", 0.2713, 0.7281, 0.8214], ["B", "4e", 0.4686, 0.5803, 0.5816], ["S", "4e", 0.0874, 0.7374, 0.0051], ["S", "4e", 0.2668, 0.0062, 0.8578], ["S", "4e", 0.3771, 0.6003, 0.8445], ["S", "4e", 0.4679, 0.1952, 0.0406]], "relaxed_in": "r²SCAN", "starting_structure": "a guess, made by putting other elements into another crystal's structure, and relaxing or resizing it with learned potentials"}, "ground_state": {"method": "r²SCAN", "program": "dft", "energy_above_hull_meV_per_atom": 19, "magnetic_order": "none"}, "notes_on_the_results": {"notes": ["The crystal is so anisotropic that its polycrystal's shear modulus, and what follows from that, is only a rough guide."]}, "run_times": {"this_property": ["r²SCAN relaxation in a fixed cell for the elastic constants, 9 runs (28 atoms, 40 k-points): from 9 s (1 step) to 48 s (7 steps) on 16 vCPUs, summing to 4.4 min."]}}